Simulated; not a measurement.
{"series": "Wet etching by OH⁻, with 4 further water molecules: Si–CH₃, with OH or F on the centre", "what_changes": "the number of F groups on the centre", "about": "These values are gathered from the members' own records, and the series may have further members that aren't given here. A pair of members is compared in the methods that have both. The methods disagree on it if two put it in opposite orders, each by more than any stated margin, and it's otherwise too close to tell if one is within that margin. Signs are counted likewise. A percentage is null where the mean size is within the margin. Agreement between methods doesn't show that they're right.", "quantities": [{"quantity": "the free-energy barrier at 25 °C, in kJ/mol, as the largest rise from the separate reactants, their complex or an intermediate", "methods_and_checks": ["Each cluster is a free molecule, whose name gives the bond that breaks after a dash, or as atoms 1 and 2 of its SMILES, and one step's rate isn't a film's etch rate. The functionals' values are def2-TZVPD single points by PySCF 2.15.1, in SMD water unless another continuum is named, on B3LYP-D4's structures, which a learned potential proposed, and with B3LYP-D4's vibrations. Any CCSD(T) is Psi4 1.11's DLPNO, with MP2's correction to the basis limit and ωB97M-V's solvation. The separate reactants are the cluster alone, and the etchant with its waters, each at 1 mol/L but for water, which is pure. Every method's barrier is along the path whose top is the lowest found by ωB97M-V, though it may start from a minimum beside that path, and every method's highest free energy is on that same path, which needn't be the lowest by the other methods. These calculations missed their check against measurements. ωB97M-V's barriers are 13 kJ/mol (17%) off on average for molecules in water, and order 49 of 53 clearly different pairs rightly, but its differences are about as far off as the measured ones are large. Against films' etch rates it's 27 kJ/mol (30%) off for Si, Ge and their compounds, and 44 (54%) too low for metals' oxides. It orders only 24 of 35 clear pairs of films rightly, and wrongly makes nitride faster than silica in dilute HF, and Ge slower than Si in H₂O₂.", "Water's own path also runs in such a bath, so a barrier above water's doesn't mean that this etchant slows the step."], "members": [{"member": "Si(OH)₃–CH₃", "note": "Associative. Its record lists a doubt.", "ωB97M-V": 133.6, "PBE0-D3(BJ)": 137.9, "r²SCAN-D4": 137.8, "LC-ωPBE-D3(BJ)": 148.5, "CCSD(T)": 135.9, "ωB97M-V in C-PCM": 128.0}, {"member": "SiF₃–CH₃", "note": "Associative.", "ωB97M-V": 136.9, "PBE0-D3(BJ)": 134.7, "r²SCAN-D4": 124.1, "LC-ωPBE-D3(BJ)": 133.2, "CCSD(T)": 145.7, "ωB97M-V in C-PCM": 136.8}], "agreement": {"margin": 4.0, "all methods": {"on_each_member's_sign": {"agree": 2, "disagree": 0}, "on_each_pair's_order": {"agree": 0, "disagree": 1}}, "PBE0-D3(BJ) against ωB97M-V": {"on_each_member's_sign": {"agree": 2, "disagree": 0}, "on_each_pair's_order": {"agree": 0, "disagree": 0, "too_close_to_tell": 1}, "mean_difference": 1.05, "mean_absolute_difference_as_percent_of_the_mean_size": 2.4, "mean_absolute_difference_in_changes_between_members_as_percent_of_their_mean_size": null}, "r²SCAN-D4 against ωB97M-V": {"on_each_member's_sign": {"agree": 2, "disagree": 0}, "on_each_pair's_order": {"agree": 0, "disagree": 0, "too_close_to_tell": 1}, "mean_difference": -4.3, "mean_absolute_difference_as_percent_of_the_mean_size": 6.3, "mean_absolute_difference_in_changes_between_members_as_percent_of_their_mean_size": null}, "LC-ωPBE-D3(BJ) against ωB97M-V": {"on_each_member's_sign": {"agree": 2, "disagree": 0}, "on_each_pair's_order": {"agree": 0, "disagree": 0, "too_close_to_tell": 1}, "mean_difference": 5.6, "mean_absolute_difference_as_percent_of_the_mean_size": 6.9, "mean_absolute_difference_in_changes_between_members_as_percent_of_their_mean_size": null}, "CCSD(T) against ωB97M-V": {"on_each_member's_sign": {"agree": 2, "disagree": 0}, "on_each_pair's_order": {"agree": 0, "disagree": 0, "too_close_to_tell": 1}, "mean_difference": 5.55, "mean_absolute_difference_as_percent_of_the_mean_size": 4.1, "mean_absolute_difference_in_changes_between_members_as_percent_of_their_mean_size": null}, "ωB97M-V in C-PCM against ωB97M-V": {"on_each_member's_sign": {"agree": 2, "disagree": 0}, "on_each_pair's_order": {"agree": 0, "disagree": 0, "too_close_to_tell": 1}, "mean_difference": -2.85, "mean_absolute_difference_as_percent_of_the_mean_size": 2.1, "mean_absolute_difference_in_changes_between_members_as_percent_of_their_mean_size": null}}}, {"quantity": "the path's highest free energy above the separate reactants at 25 °C, in kJ/mol", "methods_and_checks": ["Each cluster is a free molecule, whose name gives the bond that breaks after a dash, or as atoms 1 and 2 of its SMILES, and one step's rate isn't a film's etch rate. The functionals' values are def2-TZVPD single points by PySCF 2.15.1, in SMD water unless another continuum is named, on B3LYP-D4's structures, which a learned potential proposed, and with B3LYP-D4's vibrations. Any CCSD(T) is Psi4 1.11's DLPNO, with MP2's correction to the basis limit and ωB97M-V's solvation. The separate reactants are the cluster alone, and the etchant with its waters, each at 1 mol/L but for water, which is pure. Every method's barrier is along the path whose top is the lowest found by ωB97M-V, though it may start from a minimum beside that path, and every method's highest free energy is on that same path, which needn't be the lowest by the other methods. These calculations missed their check against measurements. ωB97M-V's barriers are 13 kJ/mol (17%) off on average for molecules in water, and order 49 of 53 clearly different pairs rightly, but its differences are about as far off as the measured ones are large. Against films' etch rates it's 27 kJ/mol (30%) off for Si, Ge and their compounds, and 44 (54%) too low for metals' oxides. It orders only 24 of 35 clear pairs of films rightly, and wrongly makes nitride faster than silica in dilute HF, and Ge slower than Si in H₂O₂.", "Water's own path also runs in such a bath, so a barrier above water's doesn't mean that this etchant slows the step."], "members": [{"member": "Si(OH)₃–CH₃", "ωB97M-V": 130.0, "PBE0-D3(BJ)": 131.3, "r²SCAN-D4": 129.0, "LC-ωPBE-D3(BJ)": 148.5, "CCSD(T)": 134.1, "ωB97M-V in C-PCM": 117.5}, {"member": "SiF₃–CH₃", "ωB97M-V": 98.3, "PBE0-D3(BJ)": 102.5, "r²SCAN-D4": 89.8, "LC-ωPBE-D3(BJ)": 100.9, "CCSD(T)": 113.5, "ωB97M-V in C-PCM": 91.5}], "agreement": {"margin": 4.0, "all methods": {"on_each_member's_sign": {"agree": 2, "disagree": 0}, "on_each_pair's_order": {"agree": 1, "disagree": 0}}, "PBE0-D3(BJ) against ωB97M-V": {"on_each_member's_sign": {"agree": 2, "disagree": 0}, "on_each_pair's_order": {"agree": 1, "disagree": 0}, "mean_difference": 2.75, "mean_absolute_difference_as_percent_of_the_mean_size": 2.4, "mean_absolute_difference_in_changes_between_members_as_percent_of_their_mean_size": 9.1}, "r²SCAN-D4 against ωB97M-V": {"on_each_member's_sign": {"agree": 2, "disagree": 0}, "on_each_pair's_order": {"agree": 1, "disagree": 0}, "mean_difference": -4.75, "mean_absolute_difference_as_percent_of_the_mean_size": 4.2, "mean_absolute_difference_in_changes_between_members_as_percent_of_their_mean_size": 23.7}, "LC-ωPBE-D3(BJ) against ωB97M-V": {"on_each_member's_sign": {"agree": 2, "disagree": 0}, "on_each_pair's_order": {"agree": 1, "disagree": 0}, "mean_difference": 10.6, "mean_absolute_difference_as_percent_of_the_mean_size": 9.2, "mean_absolute_difference_in_changes_between_members_as_percent_of_their_mean_size": 50.2}, "CCSD(T) against ωB97M-V": {"on_each_member's_sign": {"agree": 2, "disagree": 0}, "on_each_pair's_order": {"agree": 1, "disagree": 0}, "mean_difference": 9.65, "mean_absolute_difference_as_percent_of_the_mean_size": 8.5, "mean_absolute_difference_in_changes_between_members_as_percent_of_their_mean_size": 35.0}, "ωB97M-V in C-PCM against ωB97M-V": {"on_each_member's_sign": {"agree": 2, "disagree": 0}, "on_each_pair's_order": {"agree": 1, "disagree": 0}, "mean_difference": -9.65, "mean_absolute_difference_as_percent_of_the_mean_size": 8.5, "mean_absolute_difference_in_changes_between_members_as_percent_of_their_mean_size": 18.0}}}]}